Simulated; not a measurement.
{"series": "Adsorption of SiCl4 on bare HfO₂, beyond DFT", "what_changes": "its form and face", "about": "These values are gathered from the members' own records, and the series may have further members that aren't given here. A pair of members is compared in the methods that have both. The methods disagree on it if two put it in opposite orders, each by more than any stated margin, and it's otherwise too close to tell if one is within that margin. Signs are counted likewise. A percentage is null where the mean size is within the margin. Agreement between methods doesn't show that they're right.", "quantities": [{"quantity": "adsorption energy, in eV", "methods_and_checks": ["Plane-wave PAW DFT, with one adsorbate in a periodic slab's cell. A learned potential proposed the poses, r²SCAN+rVV10 relaxed the best, and the other functionals took its lowest structure, which they relaxed again on metals and left as it was elsewhere, so another form may be lower in them. Each value is for the lowest structure found in which the adsorbate stays whole, counted from the clean slab and the free adsorbate, and is negative for binding. A member that reacted in every start, or in effect in its lowest structure, is missing. Reactions weren't searched for and no barrier was calculated, so a member with no remark on a lower product may be only metastable too. Members can also differ in their cell, as each one's coverage shows, and unlike surfaces in their slab's thickness and in how fully they're ended. The methods beyond DFT are single points on r²SCAN+rVV10's structures. The RPA takes the whole slab and PBEsol's orbitals, and rSE adds renormalised single excitations. A CCSD(T)-corrected value is RPA+rSE's on the slab, or failing that r²SCAN+rVV10's, plus CCSD(T)'s difference from it on a capped cluster."], "members": [{"member": "bare monoclinic HfO₂(-111)", "note": "0.8 per nm²; Cl bonded to the surface's Hf at 2.66 Å; the search also met a lower product of a reaction, at -2.96 eV in r²SCAN+rVV10; in r²SCAN+rVV10 its class is unchecked against measurements; in RPA+rSE its class is unchecked against measurements", "RPA+rSE": -1.74, "RPA": -1.52, "r²SCAN+rVV10": -1.8, "rev-vdW-DF2": -1.46, "RPBE-D3": -1.17, "HSE06-D3": -2.06, "ωB97M-V": -1.92}, {"member": "bare monoclinic HfO₂(001)", "note": "0.9 per nm²; Cl bonded to the surface's Hf at 2.54 Å; counted from a metastable form of the clean slab; in r²SCAN+rVV10 its class is unchecked against measurements; its own record has a doubt; in RPA+rSE its class is unchecked against measurements. ", "RPA+rSE": -1.92, "RPA": -1.63, "r²SCAN+rVV10": -1.94, "rev-vdW-DF2": -1.48, "RPBE-D3": -0.99, "HSE06-D3": -2.21, "ωB97M-V": -2.09}], "agreement": {"margin": 0.05, "all methods": {"on_each_member's_sign": {"agree": 2, "disagree": 0}, "on_each_pair's_order": {"agree": 0, "disagree": 1}}, "RPA against RPA+rSE": {"on_each_member's_sign": {"agree": 2, "disagree": 0}, "on_each_pair's_order": {"agree": 1, "disagree": 0}, "mean_difference": 0.255, "mean_absolute_difference_as_percent_of_the_mean_size": 13.9, "mean_absolute_difference_in_changes_between_members_as_percent_of_their_mean_size": 38.9}, "r²SCAN+rVV10 against RPA+rSE": {"on_each_member's_sign": {"agree": 2, "disagree": 0}, "on_each_pair's_order": {"agree": 1, "disagree": 0}, "mean_difference": -0.04, "mean_absolute_difference_as_percent_of_the_mean_size": 2.2, "mean_absolute_difference_in_changes_between_members_as_percent_of_their_mean_size": 22.2}, "rev-vdW-DF2 against RPA+rSE": {"on_each_member's_sign": {"agree": 2, "disagree": 0}, "on_each_pair's_order": {"agree": 0, "disagree": 0, "too_close_to_tell": 1}, "mean_difference": 0.36, "mean_absolute_difference_as_percent_of_the_mean_size": 19.7, "mean_absolute_difference_in_changes_between_members_as_percent_of_their_mean_size": 88.9}, "RPBE-D3 against RPA+rSE": {"on_each_member's_sign": {"agree": 2, "disagree": 0}, "on_each_pair's_order": {"agree": 0, "disagree": 1}, "mean_difference": 0.75, "mean_absolute_difference_as_percent_of_the_mean_size": 41.0, "mean_absolute_difference_in_changes_between_members_as_percent_of_their_mean_size": 200.0}, "HSE06-D3 against RPA+rSE": {"on_each_member's_sign": {"agree": 2, "disagree": 0}, "on_each_pair's_order": {"agree": 1, "disagree": 0}, "mean_difference": -0.305, "mean_absolute_difference_as_percent_of_the_mean_size": 16.7, "mean_absolute_difference_in_changes_between_members_as_percent_of_their_mean_size": 16.7}, "ωB97M-V against RPA+rSE": {"on_each_member's_sign": {"agree": 2, "disagree": 0}, "on_each_pair's_order": {"agree": 1, "disagree": 0}, "mean_difference": -0.175, "mean_absolute_difference_as_percent_of_the_mean_size": 9.6, "mean_absolute_difference_in_changes_between_members_as_percent_of_their_mean_size": 5.6}}}]}